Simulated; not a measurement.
{"material": "Pnna GeAsSe(001) on Pmc2₁ ScAlN₂(010) [wurtzite (10-10)]", "family": "junctions of semiconductors and insulators", "design": {"substrate": "ScAlN2", "film": "GeAsSe", "fit": 1}, "method": "One abrupt interface between two stoichiometric slabs in vacuum, at 0 K, with the film strained to the substrate. Indices are on the axes of each space group's standard setting. Each crystal was relaxed beforehand in r²SCAN+rVV10 in VASP. The learned potential PET-MAD ranked its faces and endings, and with D3 chose the arrangement, and but for magnetic metals and some other magnets set the film's thinning and inner displacements and each slab's far face, which DFT holds as they are. r²SCAN+rVV10 in our DFT code (PAW, 480 eV, dipole correction) relaxed up to 6 Å on each side of the interface, and the same atoms of each slab alone, for up to three pairs of endings. The values are those of the pair with the highest work of separation less the cost of its two cuts, which is the potential's less what the bare slabs gain in DFT. Band edges are those of the unstrained bulk crystals in HSE06, plus any spin–orbit shift from r²SCAN in VASP, lined up by the atoms' potentials in each slab's middle, and followed to the interface along any field there.", "check_against_measurements": {"summary": "The valence offsets were compared with published measurements on 103 pairs, whatever face was measured, and the conduction offsets on 40, many of them derived from measured gaps. They were 0.91 and 0.93 eV off (root mean square). Half of the valence offsets were within 0.38 eV, but 19 missed by over 1 eV, and the worst by 3.9 eV. Sorted afterwards, those with a face that is said to be made neutral by a partly filled plane, or with a warning of a field, did no better than predicting no change, and those with a gap of over 6 eV were about 1.2 eV off. The work and the dipole are unchecked. About a fifth of the library was added after this comparison: most of its magnets, ordered alloys and semimetals, every crystal of over 24 atoms, and those with Pr, Nd or a noble gas.", "properties": {"valence offset": {"bar": "missed, with a mean error in a change of 0.92 eV, against a bar of 0.35 and 1.76 for predicting no change", "least_change_taken_as_resolved": "0.95 eV"}, "conduction offset": {"bar": "missed, with a mean error in a change of 0.70 eV, against a bar of 0.35 and 1.42 for predicting no change", "least_change_taken_as_resolved": "0.95 eV"}}}, "warnings": ["Under this face, ScAlN₂'s ordered cell has planes with unlike shares of Sc and Al, where a random alloy's are alike. So its bare levels and the values belong to this ordering and ending, and needn't be the alloy's.", "ScAlN₂ is a small ordered cell, which stands for a crystal whose mixed atoms are usually disordered. Its gap and band edges may differ from a random one's by a few tenths of an eV.", "Nothing tests how far the two crystals would react in time, or whether this interface could be grown. Other faces, endings or oxygen contents can give very different values."], "substrate": {"formula": "ScAlN2", "space_group": "Pmc2_1", "lattice_lengths_A": [3.322, 5.916, 4.934], "face": "(010)", "cells_in_the_ending": 1, "outer_planes_before_relaxing": "ScN, AlN at 1.0 Å, AlN at 2.8 Å", "on_the_relaxed_bare_face": "each element's outermost atom lies at a depth of 0.0 Å for Sc, 0.0 Å for N and 0.9 Å for Al", "hse06_gap_eV": 4.21, "r2scan_rvv10_gap_without_spin_orbit_coupling_eV": 3.37, "spin_orbit_coupling_included": false, "bare_ionisation_energy_eV": 4.51, "bare_electron_affinity_eV": 0.3}, "film": {"formula": "GeAsSe", "space_group": "Pnna", "lattice_lengths_A": [5.091, 10.189, 11.843], "face": "(001)", "cells_in_the_ending": 1, "outer_planes_before_relaxing": "As₂Se₂, Ge₃ at 1.6 Å, Ge at 1.8 Å", "on_the_relaxed_bare_face": "each element's outermost atom lies at a depth of 0.0 Å for Se, 0.3 Å for As and 1.5 Å for Ge", "note": "The lattice lengths are the unstrained crystal's, and the bare levels the strained film's.", "hse06_gap_eV": 2.28, "r2scan_rvv10_gap_without_spin_orbit_coupling_eV": 1.83, "spin_orbit_coupling_included": true, "bare_ionisation_energy_eV": 5.95, "bare_electron_affinity_eV": 3.67}, "fit": "1 cell of GeAsSe(001) on 3 of ScAlN₂(010), with [100] along [001], in 49.2 Å² and 144 atoms; the film is strained by −2.2% and −3.1% in the plane and +2.7% along its normal", "values": {"valence_offset_eV": 0.39, "conduction_offset_eV": -1.54, "work_of_separation_J_per_m2": 0.88, "shortest_distance_across_A": 1.92, "interface_dipole_eV": 1.83, "alignment": "straddling (type I), with the lower conduction edge in GeAsSe and the higher valence edge in GeAsSe"}, "standard_errors": {}, "definitions": {"valence_offset_eV": "The film's valence edge less the substrate's.", "conduction_offset_eV": "The film's conduction edge less the substrate's.", "work_of_separation_J_per_m2": "The energy to part the interface into two relaxed slabs, with the film still strained.", "shortest_distance_across_A": "The shortest distance between an atom of the substrate and one of the film.", "interface_dipole_eV": "How far joining raises the film's levels against the substrate's, from where a common vacuum level puts them."}, "search": ["the learned potential PET-MAD, with D3's dispersion, relaxed 32 placings, and has a work of separation of 0.84 J/m² for this one", "ScAlN₂ ends, before relaxing and in one cell of its face, in ScN, AlN at 1.0 Å, AlN at 2.8 Å", "GeAsSe ends, before relaxing and in one cell of its face, in As₂Se₂, Ge₃ at 1.6 Å, Ge at 1.8 Å", "ScAlN₂'s indices are on its ordered cell's axes, and its (010) is the (10-10) face of its parent wurtzite"], "other_endings": [], "bonding": "shortest distance across 1.92 Å (As–N, the film's atom first); contacts within 1.17 times their covalent radii and 0.7 Å of both atoms' shortest: As–N 2.0 per nm² at 1.92 Å, Se–Sc 8.1 per nm² at 2.80–3.32 Å, As–Sc 4.1 per nm² at 2.99–3.28 Å", "structure": {"cell_A": [[0.0, 4.934, 0.0], [-9.965, 0.0, 0.0], [0.0, 0.0, 60.48]], "symbols": "Sc N Al N N Al N Sc Sc N Al N N Al N Sc Sc N Al N N Al N Sc Sc N Al N N Al N Sc Sc N Al N N Al N Sc Sc N Al N N Al N Sc Sc N Al N N Al N Sc Sc N Al N N Al N Sc Sc N Al N N Al N Sc Sc N Al N N Al N Sc Sc N Al N N Al N Sc Sc N Al N N Al N Sc Se Se As As Ge Ge Ge Ge As As Se Se Se Se As As Ge Ge Ge Ge As As Se Se Se Se As As Ge Ge Ge Ge As As Se Se Se Se As As Ge Ge Ge Ge As As Se Se", "substrate_atoms": 96, "positions_from_the_learned_potential_A": [[-6.65, 4.9, 7.55], [-6.65, 2.86, 7.57], [-4.99, 2.43, 8.41], [-4.99, 0.51, 8.55], [-4.99, 2.97, 10.22], [-4.99, 4.84, 10.34], [-6.65, 0.31, 11.25], [-6.65, 2.47, 11.29], [-6.64, 0.0, 13.36], [-6.64, 2.77, 13.41], [-4.98, 2.38, 14.34], [-4.98, 0.5, 14.46], [-4.98, 2.96, 16.11], [-4.98, 4.84, 16.23], [-6.64, 0.31, 17.16], [-6.64, 2.47, 17.2], [-6.64, 0.0, 19.28], [-6.64, 2.77, 19.33], [-4.98, 2.38, 20.25], [-4.98, 0.5, 20.37], [-4.98, 2.96, 22.03], [-4.98, 4.84, 22.14], [-6.64, 0.31, 23.07], [-6.64, 2.47, 23.12], [-6.65, 0.01, 25.19], [-6.65, 2.77, 25.25], [-4.97, 2.37, 26.16], [-4.97, 0.49, 26.21], [-4.95, 2.96, 27.94], [-4.98, 4.87, 28.02], [-6.63, 0.4, 28.79], [-6.63, 2.4, 29.0], [-3.33, 4.9, 7.55], [-3.33, 2.86, 7.57], [-1.67, 2.43, 8.41], [-1.67, 0.51, 8.55], [-1.67, 2.97, 10.22], [-1.67, 4.84, 10.34], [-3.33, 0.31, 11.25], [-3.33, 2.47, 11.29], [-3.32, 0.0, 13.36], [-3.32, 2.77, 13.41], [-1.66, 2.38, 14.34], [-1.66, 0.5, 14.46], [-1.66, 2.96, 16.11], [-1.66, 4.84, 16.23], [-3.32, 0.31, 17.16], [-3.32, 2.47, 17.2], [-3.32, 0.0, 19.28], [-3.32, 2.77, 19.33], [-1.66, 2.38, 20.25], [-1.66, 0.5, 20.37], [-1.66, 2.96, 22.03], [-1.66, 4.84, 22.14], [-3.32, 0.31, 23.07], [-3.32, 2.47, 23.12], [-3.3, 0.0, 25.17], [-3.3, 2.77, 25.24], [-1.65, 2.39, 26.17], [-1.64, 0.51, 26.27], [-1.62, 2.99, 27.97], [-1.74, 4.88, 28.02], [-3.33, 0.41, 28.86], [-3.32, 2.45, 29.07], [-0.01, 4.9, 7.55], [-0.01, 2.86, 7.57], [-8.31, 2.43, 8.41], [-8.31, 0.51, 8.55], [-8.31, 2.97, 10.22], [-8.31, 4.84, 10.34], [-0.0, 0.31, 11.25], [-0.0, 2.47, 11.29], [0.0, 0.0, 13.36], [0.0, 2.77, 13.41], [-8.3, 2.38, 14.34], [-8.3, 0.5, 14.46], [-8.3, 2.96, 16.11], [-8.3, 4.84, 16.23], [0.0, 0.31, 17.16], [0.0, 2.47, 17.2], [0.0, 0.0, 19.28], [0.0, 2.77, 19.33], [-8.3, 2.38, 20.25], [-8.3, 0.5, 20.37], [-8.3, 2.96, 22.03], [-8.3, 4.84, 22.14], [0.0, 0.31, 23.07], [0.0, 2.47, 23.12], [-0.0, 4.93, 25.17], [-0.0, 2.78, 25.23], [-8.32, 2.38, 26.15], [-8.33, 0.5, 26.26], [-8.34, 2.98, 27.94], [-8.23, 4.87, 28.02], [-0.0, 0.41, 29.0], [-9.95, 2.56, 29.07], [-4.66, 1.12, 52.93], [-7.75, 4.24, 52.93], [-0.36, 1.81, 52.67], [-2.09, 3.56, 52.67], [-6.21, 0.22, 51.43], [-8.7, 2.9, 51.23], [-3.71, 2.46, 51.23], [-1.22, 0.21, 51.03], [-7.08, 1.81, 49.79], [-5.33, 3.55, 49.8], [-2.78, 1.1, 49.53], [-9.62, 4.27, 49.53], [-9.64, 1.81, 46.81], [-2.77, 3.55, 46.8], [-5.33, 1.08, 46.58], [-7.09, 4.28, 46.59], [-1.22, 2.68, 45.28], [-3.71, 0.0, 45.13], [-8.71, 0.43, 45.12], [-6.21, 2.68, 44.95], [-2.11, 1.09, 43.66], [-0.35, 4.28, 43.65], [-7.75, 1.79, 43.43], [-4.66, 3.58, 43.44], [-4.66, 1.12, 40.72], [-7.75, 4.25, 40.72], [-0.35, 1.82, 40.5], [-2.11, 3.56, 40.51], [-6.21, 0.22, 39.21], [-8.71, 2.9, 39.03], [-3.71, 2.47, 39.03], [-1.23, 0.21, 38.87], [-7.08, 1.82, 37.58], [-5.33, 3.55, 37.58], [-2.77, 1.09, 37.35], [-9.64, 4.28, 37.35], [-9.75, 1.54, 34.72], [-2.72, 3.74, 34.57], [-5.22, 1.29, 34.33], [-7.01, 4.51, 34.34], [-0.77, 3.14, 33.29], [-3.51, 0.27, 32.9], [-8.88, 0.29, 32.86], [-6.08, 2.94, 32.79], [-1.94, 1.64, 31.57], [-0.36, 4.8, 30.81], [-7.91, 2.27, 31.46], [-4.68, 3.97, 31.18]], "relaxed_positions_A": [[-6.65, 4.9, 7.55], [-6.65, 2.86, 7.57], [-4.99, 2.43, 8.41], [-4.99, 0.51, 8.55], [-4.99, 2.97, 10.22], [-4.99, 4.84, 10.34], [-6.65, 0.31, 11.25], [-6.65, 2.47, 11.29], [-6.64, 0.0, 13.36], [-6.64, 2.77, 13.41], [-4.98, 2.38, 14.34], [-4.98, 0.5, 14.46], [-4.98, 2.96, 16.11], [-4.98, 4.84, 16.23], [-6.64, 0.31, 17.16], [-6.64, 2.47, 17.2], [-6.64, 0.0, 19.28], [-6.64, 2.77, 19.33], [-4.98, 2.38, 20.25], [-4.98, 0.5, 20.37], [-4.98, 2.96, 22.03], [-4.98, 4.84, 22.14], [-6.64, 0.31, 23.07], [-6.64, 2.47, 23.12], [-6.66, 0.0, 25.19], [-6.66, 2.78, 25.25], [-4.98, 2.37, 26.17], [-4.98, 0.48, 26.22], [-4.97, 2.95, 27.95], [-4.99, 4.86, 28.03], [-6.64, 0.4, 28.79], [-6.64, 2.39, 29.01], [-3.33, 4.9, 7.55], [-3.33, 2.86, 7.57], [-1.67, 2.43, 8.41], [-1.67, 0.51, 8.55], [-1.67, 2.97, 10.22], [-1.67, 4.84, 10.34], [-3.33, 0.31, 11.25], [-3.33, 2.47, 11.29], [-3.32, 0.0, 13.36], [-3.32, 2.77, 13.41], [-1.66, 2.38, 14.34], [-1.66, 0.5, 14.46], [-1.66, 2.96, 16.11], [-1.66, 4.84, 16.23], [-3.32, 0.31, 17.16], [-3.32, 2.47, 17.2], [-3.32, 0.0, 19.28], [-3.32, 2.77, 19.33], [-1.66, 2.38, 20.25], [-1.66, 0.5, 20.37], [-1.66, 2.96, 22.03], [-1.66, 4.84, 22.14], [-3.32, 0.31, 23.07], [-3.32, 2.47, 23.12], [-3.32, 0.0, 25.18], [-3.31, 2.78, 25.24], [-1.66, 2.38, 26.17], [-1.65, 0.5, 26.27], [-1.64, 2.97, 27.97], [-1.76, 4.86, 28.02], [-3.34, 0.4, 28.85], [-3.33, 2.43, 29.07], [-0.01, 4.9, 7.55], [-0.01, 2.86, 7.57], [-8.31, 2.43, 8.41], [-8.31, 0.51, 8.55], [-8.31, 2.97, 10.22], [-8.31, 4.84, 10.34], [-0.0, 0.31, 11.25], [-0.0, 2.47, 11.29], [0.0, 0.0, 13.36], [0.0, 2.77, 13.41], [-8.3, 2.38, 14.34], [-8.3, 0.5, 14.46], [-8.3, 2.96, 16.11], [-8.3, 4.84, 16.23], [0.0, 0.31, 17.16], [0.0, 2.47, 17.2], [0.0, 0.0, 19.28], [0.0, 2.77, 19.33], [-8.3, 2.38, 20.25], [-8.3, 0.5, 20.37], [-8.3, 2.96, 22.03], [-8.3, 4.84, 22.14], [0.0, 0.31, 23.07], [0.0, 2.47, 23.12], [-0.01, 4.93, 25.18], [-0.01, 2.78, 25.24], [-8.32, 2.37, 26.16], [-8.34, 0.49, 26.27], [-8.35, 2.96, 27.96], [-8.23, 4.85, 28.03], [-0.01, 0.38, 28.99], [-9.97, 2.54, 29.06], [-4.63, 1.14, 52.94], [-7.72, 4.27, 52.93], [-0.33, 1.84, 52.67], [-2.06, 3.59, 52.68], [-6.18, 0.24, 51.43], [-8.67, 2.93, 51.23], [-3.68, 2.49, 51.24], [-1.19, 0.24, 51.03], [-7.05, 1.84, 49.79], [-5.3, 3.58, 49.8], [-2.75, 1.13, 49.53], [-9.59, 4.3, 49.53], [-9.61, 1.84, 46.81], [-2.73, 3.58, 46.81], [-5.3, 1.11, 46.58], [-7.06, 4.31, 46.59], [-1.18, 2.71, 45.28], [-3.68, 0.03, 45.13], [-8.67, 0.46, 45.12], [-6.18, 2.71, 44.95], [-2.08, 1.12, 43.66], [-0.32, 4.31, 43.65], [-7.72, 1.82, 43.43], [-4.63, 3.61, 43.44], [-4.63, 1.15, 40.73], [-7.72, 4.28, 40.72], [-0.32, 1.85, 40.5], [-2.08, 3.59, 40.51], [-6.18, 0.25, 39.21], [-8.68, 2.92, 39.03], [-3.68, 2.5, 39.04], [-1.19, 0.24, 38.88], [-7.05, 1.85, 37.58], [-5.3, 3.58, 37.58], [-2.74, 1.12, 37.35], [-9.61, 4.31, 37.35], [-9.69, 1.6, 34.74], [-2.7, 3.73, 34.56], [-5.19, 1.28, 34.37], [-6.99, 4.54, 34.41], [-0.76, 3.13, 33.27], [-3.5, 0.27, 32.91], [-8.84, 0.31, 32.91], [-6.07, 2.96, 32.85], [-1.9, 1.62, 31.58], [-0.32, 4.81, 30.81], [-7.89, 2.25, 31.52], [-4.71, 3.98, 31.2]], "largest_force_eV_per_A": 0.019}, "run_times": ["structure search with the learned potential PET-MAD and D3 (144 atoms): 286 s on 16 vCPUs (AMD EPYC).", "r²SCAN+rVV10 potentials and edges of a bulk crystal in our DFT code, 2 runs (8 to 24 atoms): 4 to 32 s each on 16 vCPUs (AMD EPYC, Intel Xeon).", "HSE06 band edges of a bulk crystal in our DFT code (8 atoms): 5 s on 16 vCPUs (AMD EPYC).", "HSE06 band edges of a bulk crystal in our DFT code (24 atoms): 33 s on 60 vCPUs (Intel Xeon).", "r²SCAN+rVV10 relaxation of a slab in our DFT code, 3 runs (48 to 144 atoms): 42 to 592 s each on 16 vCPUs (AMD EPYC).", "r²SCAN+rVV10 single point of a slab in our DFT code, 3 runs (48 to 144 atoms): 19 to 166 s each on 16 vCPUs (AMD EPYC)."]}